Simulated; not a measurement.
{"formula": "Sc7BBr12", "space_group": "R-3", "property": "orbital make-up of the electronic states", "method": {"name": "r²SCAN+rVV10, with Löwdin's projections of the states", "program": "our DFT code", "known_error": "In our tests on 61 crystals, our DFT code and VASP agreed within 0.05 eV on a centre and 1 point on a share nine times in ten, but another choice of orbitals often changes a share by 10 to 60% of itself, and typically moves a centre by 0.1 eV, or by 0.3 for an early metal's d and 0.7 for a metal's p."}, "notes": ["Our DFT code projects the states on free atoms' orbitals, made orthogonal by Löwdin's method, and our own script averages over energy, so counts and shares are approximate.", "A shell's centre is the mean energy of the middle 80% of its filled states, over all its element's atoms, and its marks are the means around their 10% and 90% points. Its count includes its share of the bonds, so a formally empty shell has one too.", "Energies are from the valence-band top, and states are counted down to −17 eV. A shell may have gaps between its marks, so its centre is a mean and needn't be a level. Weight in a distant band can pull a mark far out, and the centre too.", "The shares of the highest filled and the lowest empty state are means over any states that are degenerate with them. Those within 0.3 eV can differ, since a flatter band nearby can outweigh that state.", "The rest of the states lies in shells that aren't named, such as most elements' outer s, or in no orbital, as between the atoms. Most metals' empty p shells aren't projected on, so their neighbours' counts and shares take in part of that weight.", "The d shell of Sc is wide enough to take in part of the neighbours' states, so its weight in the filled states can be too high.", "These states are calculated without spin–orbit coupling, which would split Br 4p.", "The remaining notes are on the crystal's structure and ground state.", "Without a U, the gap in r²SCAN+rVV10 of a compound with moments on an open d shell can be several times too narrow.", "r²SCAN+rVV10 can choose the wrong magnetic order, or give one to a crystal that really has none."], "structure": {"cell": {"a": 13.68, "c": 9.289}, "sites": [["Sc", "3a", 0, 0, 0], ["Sc", "18f", 0.044, 0.1572, 0.3558], ["B", "3b", 0, 0, 0.5], ["Br", "18f", 0.0229, 0.5867, 0.1628], ["Br", "18f", 0.052, 0.1824, 0.8352]], "relaxed_in": "r²SCAN+rVV10", "starting_structure": "a guess, made by putting other elements into another crystal's structure, and relaxing or resizing it with learned potentials"}, "values": {"filled_shells": {"Sc 3d": {"electrons_per_atom": 1.7, "centre_eV": -3.03, "lower_mark_eV": -6.3, "upper_mark_eV": -0.2}, "B 2p": {"electrons_per_atom": 2.8, "centre_eV": -1.94, "lower_mark_eV": -3.2, "upper_mark_eV": -1.8}, "Br 4p": {"electrons_per_atom": 5.4, "centre_eV": -5.08, "lower_mark_eV": -6.4, "upper_mark_eV": -3.8}}, "shares_within_0.3_eV_of_the_valence_band_top_percent": {"Sc 3d": 89, "Br 4p": 7, "the rest": 4}, "shares_within_0.3_eV_of_the_conduction_band_bottom_percent": {"Sc 3d": 92, "Br 4p": 4, "the rest": 4}, "shares_of_the_highest_filled_state_percent": {"Sc 3d": 86, "Br 4p": 10, "the rest": 3}, "shares_of_the_lowest_empty_state_percent": {"Sc 3d": 92, "Br 4p": 4, "the rest": 4}}, "ground_state": {"method": "r²SCAN+rVV10", "program": "our DFT code", "energy_above_hull_meV_per_atom": 0, "magnetic_order": "antiferromagnetic"}, "run_times": {"this_property": ["Our DFT code, r²SCAN+rVV10 single point with density of states (40 atoms, 48 k-points, 196-point k-mesh for the density of states, spin-polarised): 7.5 min on 16 vCPUs (Intel Xeon)."]}}